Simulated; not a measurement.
{"series": "Ordered monolayers: R = undecyl; bare Cu(100); 3.94 molecules per nm²", "what_changes": "the head", "about": "These values are gathered from the members' own records, and the series may have further members that aren't given here. A pair of members is compared in the methods that have both. The methods disagree on it if two put it in opposite orders, each by more than any stated margin, and it's otherwise too close to tell if one is within that margin. Signs are counted likewise. A percentage is null where the mean size is within the margin. Agreement between methods doesn't show that they're right.", "quantities": [{"quantity": "the energy of the equation, per molecule, in eV", "methods_and_checks": ["Plane-wave PAW DFT in VASP 6.6.1, at 0 K with no vibrations. rev-vdW-DF2 relaxed the structures, and r²SCAN+rVV10, optB88-vdW and BEEF-vdW are single points on those. These calculations missed our marks against measured monolayers, as their changes of work function are off by 69 to 87%, mostly too negative, and their energies are unchecked. A second, harder search of 55 random layers found a packing over 0.1 eV lower for 3 of them, by up to 0.3 eV (16%). It moved their changes of work function, which depend strongly on the packing, by about 0.14 eV (12%) on average, and by up to 1.6 eV."], "members": [{"member": "R–COOH → RCOO* + ½ H₂", "rev-vdW-DF2": -1.78, "r²SCAN+rVV10": -2.09, "optB88-vdW": -2.26, "BEEF-vdW": -1.26}, {"member": "R–PO(OH)₂ → RPO₃H* + ½ H₂", "rev-vdW-DF2": -2.44, "r²SCAN+rVV10": -2.76, "optB88-vdW": -2.96, "BEEF-vdW": -1.87}, {"member": "R–SH → RS* + ½ H₂", "rev-vdW-DF2": -2.3, "r²SCAN+rVV10": -2.59, "optB88-vdW": -2.61, "BEEF-vdW": -1.71}], "agreement": {"margin": 0.1, "all methods": {"on_each_member's_sign": {"agree": 3, "disagree": 0}, "on_each_pair's_order": {"agree": 3, "disagree": 0}}, "r²SCAN+rVV10 against rev-vdW-DF2": {"on_each_member's_sign": {"agree": 3, "disagree": 0}, "on_each_pair's_order": {"agree": 3, "disagree": 0}, "mean_difference": -0.307, "mean_absolute_difference_as_percent_of_the_mean_size": 14.1, "mean_absolute_difference_in_changes_between_members_as_percent_of_their_mean_size": 4.5}, "optB88-vdW against rev-vdW-DF2": {"on_each_member's_sign": {"agree": 3, "disagree": 0}, "on_each_pair's_order": {"agree": 3, "disagree": 0}, "mean_difference": -0.437, "mean_absolute_difference_as_percent_of_the_mean_size": 20.1, "mean_absolute_difference_in_changes_between_members_as_percent_of_their_mean_size": 31.8}, "BEEF-vdW against rev-vdW-DF2": {"on_each_member's_sign": {"agree": 3, "disagree": 0}, "on_each_pair's_order": {"agree": 3, "disagree": 0}, "mean_difference": 0.56, "mean_absolute_difference_as_percent_of_the_mean_size": 25.8, "mean_absolute_difference_in_changes_between_members_as_percent_of_their_mean_size": 10.6}}}, {"quantity": "the change of work function, in eV", "methods_and_checks": ["Plane-wave PAW DFT in VASP 6.6.1, at 0 K with no vibrations. rev-vdW-DF2 relaxed the structures, and r²SCAN+rVV10, optB88-vdW and BEEF-vdW are single points on those. These calculations missed our marks against measured monolayers, as their changes of work function are off by 69 to 87%, mostly too negative, and their energies are unchecked. A second, harder search of 55 random layers found a packing over 0.1 eV lower for 3 of them, by up to 0.3 eV (16%). It moved their changes of work function, which depend strongly on the packing, by about 0.14 eV (12%) on average, and by up to 1.6 eV."], "members": [{"member": "R–COOH → RCOO* + ½ H₂", "rev-vdW-DF2": -0.86, "r²SCAN+rVV10": -0.89, "optB88-vdW": -0.81, "BEEF-vdW": -0.68}, {"member": "R–PO(OH)₂ → RPO₃H* + ½ H₂", "rev-vdW-DF2": -1.32, "r²SCAN+rVV10": -1.35, "optB88-vdW": -1.34, "BEEF-vdW": -1.14}, {"member": "R–SH → RS* + ½ H₂", "rev-vdW-DF2": -1.51, "r²SCAN+rVV10": -1.56, "optB88-vdW": -1.47, "BEEF-vdW": -1.36}], "agreement": {"margin": 0.3, "all methods": {"on_each_member's_sign": {"agree": 3, "disagree": 0}, "on_each_pair's_order": {"agree": 2, "disagree": 0, "too_close_to_tell": 1}}, "r²SCAN+rVV10 against rev-vdW-DF2": {"on_each_member's_sign": {"agree": 3, "disagree": 0}, "on_each_pair's_order": {"agree": 2, "disagree": 0, "too_close_to_tell": 1}, "mean_difference": -0.0367, "mean_absolute_difference_as_percent_of_the_mean_size": 3.0, "mean_absolute_difference_in_changes_between_members_as_percent_of_their_mean_size": 3.1}, "optB88-vdW against rev-vdW-DF2": {"on_each_member's_sign": {"agree": 3, "disagree": 0}, "on_each_pair's_order": {"agree": 2, "disagree": 0, "too_close_to_tell": 1}, "mean_difference": 0.0233, "mean_absolute_difference_as_percent_of_the_mean_size": 3.0, "mean_absolute_difference_in_changes_between_members_as_percent_of_their_mean_size": 10.8}, "BEEF-vdW against rev-vdW-DF2": {"on_each_member's_sign": {"agree": 3, "disagree": 0}, "on_each_pair's_order": {"agree": 2, "disagree": 0, "too_close_to_tell": 1}, "mean_difference": 0.17, "mean_absolute_difference_as_percent_of_the_mean_size": 13.8, "mean_absolute_difference_in_changes_between_members_as_percent_of_their_mean_size": 4.6}}}]}